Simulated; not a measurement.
{"formula": "Lu2MnO2Se2", "space_group": "P-4m2", "property": "orbital make-up of the electronic states", "method": {"name": "r²SCAN, with Löwdin's projections of the states", "program": "our DFT code", "known_error": "In our tests on 61 crystals, our DFT code and VASP agreed within 0.05 eV on a centre and 1 point on a share nine times in ten, but another choice of orbitals often changes a share by 10 to 60% of itself, and typically moves a centre by 0.1 eV, or by 0.3 for an early metal's d and 0.7 for a metal's p."}, "notes": ["Our DFT code projects the states on free atoms' orbitals, made orthogonal by Löwdin's method, and our own script averages over energy, so counts and shares are approximate.", "A shell's centre is the mean energy of the middle 80% of its filled states, over all its element's atoms, and its marks are the means around their 10% and 90% points. Its count includes its share of the bonds, so a formally empty shell has one too.", "What a shell has below the lowest energy that is counted, as in the 2s bands of N, O and F, is left out, so its count can be short.", "Energies are from the valence-band top, and states are counted down to −12 eV. A shell may have gaps between its marks, so its centre is a mean and needn't be a level. Weight in a distant band can pull a mark far out, and the centre too.", "The shares of the highest filled and the lowest empty state are means over any states that are degenerate with them. Those within 0.3 eV can differ, since a flatter band nearby can outweigh that state.", "The rest of the states lies in shells that aren't named, such as most elements' outer s, or in no orbital, as between the atoms. Most metals' empty p shells aren't projected on, so their neighbours' counts and shares take in part of that weight.", "The d shell of Lu is wide enough to take in part of the neighbours' states, so its weight in the filled states can be too high.", "r²SCAN puts Lu's filled 4f levels too high, so their centre is too shallow.", "These states are calculated without spin–orbit coupling, which would split Lu 4f and Se 4p.", "The remaining notes are on the crystal's structure and ground state.", "r²SCAN can choose the wrong magnetic order, or give one to a crystal that really has none."], "caution": "The crystal's structure or ground state is in some doubt; see the notes after the results.", "values": {"filled_shells": {"Lu 5d": {"electrons_per_atom": 1.3, "centre_eV": -3.77, "lower_mark_eV": -5.3, "upper_mark_eV": -1.6}, "Lu 4f": {"electrons_per_atom": 14.0, "centre_eV": -3.65, "lower_mark_eV": -4.0, "upper_mark_eV": -3.2}, "Mn 3d": {"electrons_per_atom": 5.3, "centre_eV": -2.62, "lower_mark_eV": -3.8, "upper_mark_eV": -0.8}, "O 2p": {"electrons_per_atom": 4.9, "centre_eV": -3.7, "lower_mark_eV": -5.2, "upper_mark_eV": -1.9}, "Se 4p": {"electrons_per_atom": 4.9, "centre_eV": -2.36, "lower_mark_eV": -4.3, "upper_mark_eV": -0.6}}, "shares_within_0.3_eV_of_the_valence_band_top_percent": {"Se 4p": 70, "Mn 3d": 18, "Lu 5d": 6, "O 2p": 4, "Lu 4f": 1, "the rest": 2}, "shares_within_0.3_eV_of_the_conduction_band_bottom_percent": {"Mn 3d": 49, "Lu 5d": 18, "Se 4p": 6, "O 2p": 2, "the rest": 25}, "shares_of_the_highest_filled_state_percent": {"Se 4p": 82, "Lu 5d": 8, "Mn 3d": 7, "O 2p": 2, "Lu 4f": 1}, "shares_of_the_lowest_empty_state_percent": {"Mn 3d": 42, "Lu 5d": 17, "Se 4p": 4, "O 2p": 4, "the rest": 33}}, "structure": {"cell": {"a": 3.784, "c": 8.905}, "sites": [["Lu", "2g", 0, 0.5, 0.3773], ["Mn", "1a", 0, 0, 0], ["O", "1c", 0.5, 0.5, 0.5], ["O", "1d", 0, 0, 0.5], ["Se", "2g", 0, 0.5, 0.8141]], "relaxed_in": "r²SCAN", "starting_structure": "a guess, made by putting other elements into another crystal's structure, and relaxing or resizing it with learned potentials"}, "ground_state": {"method": "r²SCAN", "program": "our DFT code", "energy_above_hull_meV_per_atom": 41, "magnetic_order": "antiferromagnetic"}, "notes_on_the_results": {"notes": ["The remaining notes are on the crystal's structure and ground state.", "Without a U, the gap in r²SCAN of a compound with moments on an open d shell can be several times too narrow."]}, "run_times": {"this_property": ["Our DFT code, r²SCAN single point with density of states (14 atoms, 5×5×5 k-mesh, 11×11×11 k-mesh for the density of states, spin-polarised): 96 s on 16 vCPUs (Intel Xeon)."]}}